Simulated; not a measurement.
{"subject": "Diffusion of Sb along the (11-22)[1-100] symmetric tilt boundary of Ru (hcp)", "series": ["Solutes and the host's own atoms diffusing along the (11-22)[1-100] symmetric tilt boundary of Ru (hcp), in which the moving element changes", "Diffusion of Sb along grain boundaries of Ru (hcp), in which the boundary changes", "Diffusion of Sb along the (11-22)[1-100] symmetric tilt boundary of metals, in which the host changes"], "method": "Plane-wave PAW r²SCAN, at a cutoff of 450 eV, with no spin–orbit coupling, zero-point energy, tunnelling or entropy. The periodic cell has 176 sites and one defect, 10.1 Å from its images. Its size is fixed, as are the atoms at its second boundary, 12.7 Å away. The perfect crystal's cell has 96 sites, and meshes that are about as dense. A learned potential proposed the defect's forms and the hops between them, some of several atoms at once, within about 4.5 Å of the boundary. An optimiser of ours then relaxed on r²SCAN's forces the forms that might be lowest, and the forms and saddles of the lowest routes, aiming at 0.03 eV/Å, on 4 k-points and with a Gaussian smearing of 0.25 eV. Those runs had no spin. It passed by those of the host's hops that the potential, corrected by the case's DFT results, put about 0.3 eV or more under their route's top. Hops in which atoms pass from site to site in a ring round the cell were left out. Each relaxed hop was traced from end to end, in steps that move no atom by more than about 1 Å, so a short one may have no points but its ends and its top. No frequencies were calculated. Each energy is a single point on 25 k-points, with a search for lower electronic states, extrapolated from a smearing of 0.15 eV. There the program solves a few k-points and interpolates to the rest, and the search's trials take a coarser mesh. The other methods are such single points on r²SCAN's deciding structures, on 25 k-points, scaled to their own volume of Ru: PBEsol (360 eV, lengths × 0.9954) and RPBE (360 eV, lengths × 1.0116). Lengths, charges and moments are r²SCAN's. A route is a chain of hops that carries Sb on without end, at least partly along the named direction, and its migration barrier is its highest point over that defect's lowest form. A guest and its vacancy or extra atom travel together, within about half the cell's width, so routes on which they part are left out. Each activation energy counts from the lowest state in its own cell, so where the boundary binds the mover it can have a higher one than the crystal and still carry more. An activation energy adds the cost of forming that defect from the lowest state of Sb in the same cell, with the host's atoms taken from or given to the perfect crystal.", "known_errors": "In random cases without a gap, a second search, twice as hard and on another potential, changed the easiest direction's value by 0.03 eV on average (2% of the mean value), and by over 0.1 eV in 4 of 32, and the other direction's by 0.02 eV on average (1% of the mean value), and by over 0.1 eV in 3 of 32. In tests, mostly of metals' grain boundaries, a new search in a cell of about twice the area changed the easiest direction's value by 0.15 eV on average (8% of the mean value), and by over 0.1 eV in 7 of 12, and the other direction's by 0.13 eV on average (6% of the mean value), and by over 0.1 eV in 3 of 11. One ordered boundary or interface at 0 K isn't a real one, which is more disordered and has many routes.", "lab_check": "This sort missed its lab check, of activation energies in metals. Differences between guests in one metal were off by 0.41 eV, or 148% of their measured size. Differences between metals' self-diffusion were off by 0.50 eV, or 54% of their measured size. Most guests' measurements are of the triple product, which includes segregation, and were compared with the route's top over the guest in the perfect crystal. The median of three of our higher-energy boundaries stood for a polycrystal. Each was taken in its easiest direction, though a real polycrystal needs the harder ones too.", "clean_boundary": {"method": "r²SCAN", "crystal": "hcp", "disorientation_deg": 64.8, "energy_J_m2": 0.768, "excess_volume_A": 0.13, "work_of_separation_J_m2": 6.07, "roomiest_hole_radius_A": 2.03, "roomiest_hole_radius_in_the_bulk_A": 1.89, "repeat_in_coincidence_cells": 1, "found_by": "A search of 2,347 trials on interatomic potentials, ranked by the learned PET-MAD, varied the grains' slide, the boundary's number of atoms and its repeat, at the crystal's composition. r²SCAN relaxed the lowest candidates, and this is the lowest of those that ended soundly, or the simplest that ties with it."}, "in_the_perfect_crystal": [{"defect": "Sb on a site", "searched": {"PET-MAD": {"starts": 5, "forms": 1}, "r²SCAN": {"forms": 1}}, "forms": [{"form": "A", "Sb": {"neighbours_A": {"Ru": [2.71, 2.71, 2.71, 2.71, 2.71, 2.71, 2.76, 2.76, 2.76, 2.76, 2.77, 2.77]}, "next_atom_beyond_those_A": 3.78, "Voronoi_volume_A3": 14.5, "from_the_nearest_Ru_site_A": 0.0, "Bader_charge_e": 0.44}, "over_the_lowest_form_eV": {"r²SCAN": 0.0}}], "lowest_form_over_the_lowest_state_of_Sb_here_eV": {"r²SCAN": 0.0, "PBEsol": 0.0, "RPBE": 0.0}}, {"defect": "Sb in place of Ru, with one Ru vacancy", "searched": {"PET-MAD": {"starts": 40, "forms": 9, "paths": 30}, "r²SCAN": {"forms": 3, "paths": 3, "further_tops_looked_at": 2}}, "forms": [{"form": "A", "Sb": {"neighbours_A": {"Ru": [2.65, 2.65, 2.68, 2.69, 2.76, 2.76, 2.77, 2.81, 2.81, 2.83, 2.84]}, "next_atom_beyond_those_A": 3.68, "Voronoi_volume_A3": 16.0, "from_the_nearest_Ru_site_A": 0.16, "Bader_charge_e": 0.4}, "emptiest_Ru_site_before_it_was_emptied": {"neighbours_A": {"Ru": [2.64, 2.64, 2.64, 2.64, 2.64, 2.64, 2.7, 2.7, 2.7, 2.7, 2.7, 2.7]}, "next_atom_beyond_those_A": 3.78, "Voronoi_volume_A3": 13.5}, "nearest_atom_to_that_site_now_A": 2.48, "Sb_to_that_A": 2.48, "over_the_lowest_form_eV": {"r²SCAN": 0.0}}, {"form": "B", "Sb": {"neighbours_A": {"Ru": [2.67, 2.67, 2.7, 2.71, 2.71, 2.73, 2.76, 2.76, 2.81, 2.83, 2.9]}, "next_atom_beyond_those_A": 3.68, "Voronoi_volume_A3": 15.9, "from_the_nearest_Ru_site_A": 0.13, "Bader_charge_e": 0.38}, "emptiest_Ru_site_before_it_was_emptied": {"neighbours_A": {"Ru": [2.64, 2.64, 2.64, 2.64, 2.64, 2.64, 2.7, 2.7, 2.7, 2.7, 2.7, 2.7]}, "next_atom_beyond_those_A": 3.78, "Voronoi_volume_A3": 13.5}, "nearest_atom_to_that_site_now_A": 2.57, "Sb_to_that_A": 2.57, "over_the_lowest_form_eV": {"r²SCAN": 0.11}}, {"form": "C", "Sb": {"neighbours_A": {"Ru": [2.71, 2.71, 2.71, 2.71, 2.71, 2.71, 2.76, 2.76, 2.76, 2.76, 2.78, 2.78]}, "next_atom_beyond_those_A": 3.78, "Voronoi_volume_A3": 14.5, "from_the_nearest_Ru_site_A": 0.0, "Bader_charge_e": 0.44}, "emptiest_Ru_site_before_it_was_emptied": {"neighbours_A": {"Ru": [2.64, 2.64, 2.64, 2.64, 2.64, 2.64, 2.7, 2.7, 2.7, 2.7, 2.7, 2.7]}, "next_atom_beyond_those_A": 3.78, "Voronoi_volume_A3": 13.5}, "nearest_atom_to_that_site_now_A": 2.61, "Sb_to_that_A": 4.68, "over_the_lowest_form_eV": {"r²SCAN": 0.66}}], "lowest_form_over_the_lowest_state_of_Sb_here_eV": {"r²SCAN": 2.16, "PBEsol": 2.36, "RPBE": 2.03}, "main_hops": [{"hop": 1, "between_forms": ["B", "B"], "atoms_that_move_A": [["Sb", 2.44]], "Sb_at_the_top": {"neighbours_A": {"Ru": [2.44, 2.5, 2.5, 2.59, 2.9, 2.9, 2.9, 2.91]}, "next_atom_beyond_those_A": 3.49, "Voronoi_volume_A3": 17.7, "Bader_charge_e": 0.51}, "top_over_its_two_ends_eV": {"r²SCAN": [0.94, 0.94]}, "top_over_the_lowest_form_eV": {"r²SCAN": 1.05}}, {"hop": 2, "between_forms": ["B", "B"], "atoms_that_move_A": [["Ru", 2.79]], "Ru_at_the_top": {"neighbours_A": {"Ru": [2.37, 2.49, 2.49, 2.79, 2.79, 2.8, 2.8], "Sb": [2.62]}, "next_atom_beyond_those_A": 3.44, "Voronoi_volume_A3": 17.0, "Bader_charge_e": 0.0}, "top_over_its_two_ends_eV": {"r²SCAN": [2.44, 2.44]}, "top_over_the_lowest_form_eV": {"r²SCAN": 2.55}}, {"hop": 3, "between_forms": ["B", "C"], "atoms_that_move_A": [["Ru", 2.61]], "Ru_at_the_top": {"neighbours_A": {"Ru": [2.38, 2.44, 2.44, 2.56, 2.78, 2.78, 2.85, 2.85]}, "next_atom_beyond_those_A": 3.39, "Voronoi_volume_A3": 16.8, "Bader_charge_e": 0.08}, "top_over_its_two_ends_eV": {"r²SCAN": [2.47, 1.92]}, "top_over_the_lowest_form_eV": {"r²SCAN": 2.58}}], "lowest_route_in_any_direction": {"hops_in_a_repeat": 5, "repeat_A": 2.7, "highest_hop": 3, "migration_barrier_eV": {"r²SCAN": 2.58, "PBEsol": 2.65, "RPBE": 2.37}}}, {"defect": "Sb as an interstitial, or on a site beside an interstitial Ru atom", "not_calculated": "The learned potential put this defect's forms, and any routes that it found, over 1 eV above another's."}], "at_the_boundary": [{"defect": "Sb on a site", "searched": {"PET-MAD": {"starts": 20, "forms": 4}, "r²SCAN": {"forms": 3}}, "forms": [{"form": "A", "Sb": {"height_A": 0.0, "neighbours_A": {"Ru": [2.67, 2.76, 2.76, 2.76, 2.76, 2.77, 2.77, 2.77, 2.77, 2.78, 2.84, 2.85]}, "next_atom_beyond_those_A": 3.74, "Voronoi_volume_A3": 15.3, "from_the_nearest_Ru_site_A": 0.09, "Bader_charge_e": 0.4}, "over_the_lowest_form_eV": {"r²SCAN": 0.0}}], "lowest_form_over_the_lowest_state_of_Sb_here_eV": {"r²SCAN": 0.0, "PBEsol": 0.0, "RPBE": 0.0}}, {"defect": "Sb in place of Ru, with one Ru vacancy", "searched": {"PET-MAD": {"starts": 164, "forms": 133, "paths": 393}, "r²SCAN": {"forms": 13, "paths": 11, "further_tops_looked_at": 5}}, "forms": [{"form": "A", "Sb": {"height_A": 0.89, "neighbours_A": {"Ru": [2.62, 2.64, 2.71, 2.72, 2.73, 2.81, 2.85, 2.92, 2.92, 3.02]}, "next_atom_beyond_those_A": 3.39, "Voronoi_volume_A3": 17.6, "from_the_nearest_Ru_site_A": 0.37, "Bader_charge_e": 0.39}, "emptiest_Ru_site_before_it_was_emptied": {"height_A": 1.25, "neighbours_A": {"Ru": [2.5, 2.61, 2.63, 2.65, 2.65, 2.67, 2.67, 2.67, 2.68, 2.75, 2.76]}, "next_atom_beyond_those_A": 3.64, "Voronoi_volume_A3": 13.8}, "nearest_atom_to_that_site_now_A": 2.14, "Sb_to_that_A": 2.14, "over_the_lowest_form_eV": {"r²SCAN": 0.0}}, {"form": "B", "Sb": {"height_A": 0.05, "neighbours_A": {"Ru": [2.7, 2.71, 2.72, 2.73, 2.73, 2.76, 2.77, 2.79, 2.83, 2.87, 2.9]}, "next_atom_beyond_those_A": 3.78, "Voronoi_volume_A3": 16.3, "from_the_nearest_Ru_site_A": 0.09, "Bader_charge_e": 0.34}, "emptiest_Ru_site_before_it_was_emptied": {"height_A": 1.25, "neighbours_A": {"Ru": [2.5, 2.61, 2.63, 2.65, 2.65, 2.67, 2.67, 2.67, 2.68, 2.75, 2.76]}, "next_atom_beyond_those_A": 3.64, "Voronoi_volume_A3": 13.8}, "nearest_atom_to_that_site_now_A": 2.45, "Sb_to_that_A": 2.6, "over_the_lowest_form_eV": {"r²SCAN": 0.05}}, {"form": "C", "Sb": {"height_A": 1.25, "neighbours_A": {"Ru": [2.56, 2.62, 2.63, 2.71, 2.72, 2.83, 2.84, 2.84, 2.84, 2.88]}, "next_atom_beyond_those_A": 3.45, "Voronoi_volume_A3": 16.6, "from_the_nearest_Ru_site_A": 0.19, "Bader_charge_e": 0.39}, "emptiest_Ru_site_before_it_was_emptied": {"height_A": 1.25, "neighbours_A": {"Ru": [2.5, 2.61, 2.63, 2.65, 2.65, 2.67, 2.67, 2.67, 2.68, 2.75, 2.76]}, "next_atom_beyond_those_A": 3.64, "Voronoi_volume_A3": 13.8}, "nearest_atom_to_that_site_now_A": 2.41, "Sb_to_that_A": 2.46, "over_the_lowest_form_eV": {"r²SCAN": 0.07}}, {"form": "D", "Sb": {"height_A": 1.24, "neighbours_A": {"Ru": [2.56, 2.63, 2.64, 2.68, 2.74, 2.75, 2.75, 2.82, 2.91, 2.94]}, "next_atom_beyond_those_A": 3.43, "Voronoi_volume_A3": 16.6, "from_the_nearest_Ru_site_A": 0.22, "Bader_charge_e": 0.4}, "emptiest_Ru_site_before_it_was_emptied": {"height_A": 1.25, "neighbours_A": {"Ru": [2.5, 2.61, 2.63, 2.65, 2.65, 2.67, 2.67, 2.67, 2.68, 2.75, 2.76]}, "next_atom_beyond_those_A": 3.64, "Voronoi_volume_A3": 13.8}, "nearest_atom_to_that_site_now_A": 2.41, "Sb_to_that_A": 2.43, "over_the_lowest_form_eV": {"r²SCAN": 0.07}}, {"form": "E", "Sb": {"height_A": 0.05, "neighbours_A": {"Ru": [2.65, 2.71, 2.74, 2.77, 2.77, 2.78, 2.79, 2.81, 2.81, 2.83, 2.84]}, "next_atom_beyond_those_A": 3.74, "Voronoi_volume_A3": 16.3, "from_the_nearest_Ru_site_A": 0.13, "Bader_charge_e": 0.34}, "emptiest_Ru_site_before_it_was_emptied": {"height_A": 1.25, "neighbours_A": {"Ru": [2.5, 2.61, 2.63, 2.65, 2.65, 2.67, 2.67, 2.67, 2.68, 2.75, 2.76]}, "next_atom_beyond_those_A": 3.64, "Voronoi_volume_A3": 13.8}, "nearest_atom_to_that_site_now_A": 2.43, "Sb_to_that_A": 2.65, "over_the_lowest_form_eV": {"r²SCAN": 0.1}}, {"form": "F", "Sb": {"height_A": 0.0, "neighbours_A": {"Ru": [2.71, 2.71, 2.71, 2.71, 2.76, 2.8, 2.8, 2.82, 2.82, 2.84, 2.84]}, "next_atom_beyond_those_A": 3.79, "Voronoi_volume_A3": 16.8, "from_the_nearest_Ru_site_A": 0.06, "Bader_charge_e": 0.37}, "emptiest_Ru_site_before_it_was_emptied": {"height_A": 0.0, "neighbours_A": {"Ru": [2.65, 2.65, 2.67, 2.67, 2.69, 2.69, 2.73, 2.73, 2.75, 2.75, 2.76, 2.76]}, "next_atom_beyond_those_A": 3.81, "Voronoi_volume_A3": 14.2}, "nearest_atom_to_that_site_now_A": 2.6, "Sb_to_that_A": 2.6, "over_the_lowest_form_eV": {"r²SCAN": 0.19}}, {"form": "G", "Sb": {"height_A": 0.01, "neighbours_A": {"Ru": [2.67, 2.76, 2.76, 2.76, 2.76, 2.77, 2.77, 2.77, 2.77, 2.77, 2.84, 2.85]}, "next_atom_beyond_those_A": 3.74, "Voronoi_volume_A3": 15.2, "from_the_nearest_Ru_site_A": 0.08, "Bader_charge_e": 0.39}, "emptiest_Ru_site_before_it_was_emptied": {"height_A": 1.25, "neighbours_A": {"Ru": [2.5, 2.61, 2.63, 2.65, 2.65, 2.67, 2.67, 2.67, 2.68, 2.75, 2.76]}, "next_atom_beyond_those_A": 3.64, "Voronoi_volume_A3": 13.8}, "nearest_atom_to_that_site_now_A": 2.38, "Sb_to_that_A": 3.89, "over_the_lowest_form_eV": {"r²SCAN": 0.57}}, {"form": "H", "Sb": {"height_A": 1.21, "neighbours_A": {"Ru": [2.57, 2.67, 2.69, 2.7, 2.73, 2.73, 2.74, 2.78, 2.81, 2.82]}, "next_atom_beyond_those_A": 3.62, "Voronoi_volume_A3": 16.2, "from_the_nearest_Ru_site_A": 0.1, "Bader_charge_e": 0.38}, "emptiest_Ru_site_before_it_was_emptied": {"height_A": 0.0, "neighbours_A": {"Ru": [2.65, 2.65, 2.67, 2.67, 2.69, 2.69, 2.73, 2.73, 2.75, 2.75, 2.76, 2.76]}, "next_atom_beyond_those_A": 3.81, "Voronoi_volume_A3": 14.2}, "nearest_atom_to_that_site_now_A": 2.63, "Sb_to_that_A": 2.66, "over_the_lowest_form_eV": {"r²SCAN": 0.66}}, {"form": "I", "Sb": {"height_A": 1.24, "neighbours_A": {"Ru": [2.55, 2.67, 2.7, 2.7, 2.72, 2.73, 2.74, 2.75, 2.76, 2.79, 2.85]}, "next_atom_beyond_those_A": 3.63, "Voronoi_volume_A3": 14.9, "from_the_nearest_Ru_site_A": 0.03, "Bader_charge_e": 0.4}, "emptiest_Ru_site_before_it_was_emptied": {"height_A": 1.25, "neighbours_A": {"Ru": [2.5, 2.61, 2.63, 2.65, 2.65, 2.67, 2.67, 2.67, 2.68, 2.75, 2.76]}, "next_atom_beyond_those_A": 3.64, "Voronoi_volume_A3": 13.8}, "nearest_atom_to_that_site_now_A": 2.37, "Sb_to_that_A": 3.63, "over_the_lowest_form_eV": {"r²SCAN": 0.86}}], "lowest_form_over_the_lowest_state_of_Sb_here_eV": {"r²SCAN": 1.74, "PBEsol": 1.88, "RPBE": 1.6}, "main_hops": [{"hop": 1, "between_forms": ["C", "D"], "atoms_that_move_A": [["Sb", 2.24]], "Sb_at_the_top": {"height_A": 1.08, "neighbours_A": {"Ru": [2.52, 2.55, 2.57, 2.58, 2.77, 2.84, 2.95, 3.15, 3.17]}, "next_atom_beyond_those_A": 3.29, "Voronoi_volume_A3": 17.6, "Bader_charge_e": 0.43}, "top_over_its_two_ends_eV": {"r²SCAN": [0.21, 0.2]}, "top_over_the_lowest_form_eV": {"r²SCAN": 0.27}}, {"hop": 2, "between_forms": ["H", "E"], "atoms_that_move_A": [["Sb", 2.56]], "Sb_at_the_top": {"height_A": 0.68, "neighbours_A": {"Ru": [2.42, 2.46, 2.64, 2.64, 2.71, 2.85]}, "next_atom_beyond_those_A": 3.22, "Voronoi_volume_A3": 18.2, "Bader_charge_e": 0.46}, "top_over_its_two_ends_eV": {"r²SCAN": [0.81, 1.38]}, "top_over_the_lowest_form_eV": {"r²SCAN": 1.48}}, {"hop": 3, "between_forms": ["A", "one that isn't listed"], "atoms_that_move_A": [["Ru", 2.61]], "Ru_at_the_top": {"height_A": 1.12, "neighbours_A": {"Ru": [2.44, 2.49, 2.55, 2.61, 2.81, 2.98, 2.99], "Sb": [2.61]}, "next_atom_beyond_those_A": 3.13, "Voronoi_volume_A3": 16.8, "Bader_charge_e": -0.01}, "top_over_the_lowest_form_eV": {"r²SCAN": 1.73}}, {"hop": 4, "between_forms": ["A", "I"], "atoms_that_move_A": [["Ru", 2.56]], "Ru_at_the_top": {"height_A": 1.06, "neighbours_A": {"Ru": [2.44, 2.53, 2.55, 2.65, 2.84, 2.86, 3.04], "Sb": [2.58]}, "next_atom_beyond_those_A": 3.16, "Voronoi_volume_A3": 17.1, "Bader_charge_e": -0.02}, "top_over_its_two_ends_eV": {"r²SCAN": [1.8, 0.94]}, "top_over_the_lowest_form_eV": {"r²SCAN": 1.8}}, {"hop": 5, "between_forms": ["one that isn't listed", "D"], "atoms_that_move_A": [["Ru", 2.87]], "Ru_at_the_top": {"height_A": 0.65, "neighbours_A": {"Ru": [2.34, 2.44, 2.69, 2.75], "Sb": [2.57]}, "next_atom_beyond_those_A": 2.99, "Voronoi_volume_A3": 17.8, "Bader_charge_e": 0.02}, "top_over_the_lowest_form_eV": {"r²SCAN": 2.1}}, {"hop": 6, "between_forms": ["F", "G"], "atoms_that_move_A": [["Ru", 2.76]], "Ru_at_the_top": {"height_A": 0.64, "neighbours_A": {"Ru": [2.36, 2.43, 2.47]}, "next_atom_beyond_those_A": 2.86, "Voronoi_volume_A3": 17.9, "Bader_charge_e": 0.09}, "top_over_its_two_ends_eV": {"r²SCAN": [1.97, 1.59]}, "top_over_the_lowest_form_eV": {"r²SCAN": 2.16}}], "lowest_route_along_[1-100]": {"hops_in_a_repeat": 16, "repeat_A": {"[1-100]": 4.68, "[11-2-3]": 0.0}, "highest_hop": 6, "migration_barrier_eV": {"r²SCAN": 2.16, "PBEsol": 2.29, "RPBE": 2.03}}, "lowest_route_along_[11-2-3]": {"hops_in_a_repeat": 10, "repeat_A": {"[1-100]": 0.0, "[11-2-3]": 5.05}, "highest_hop": 4, "migration_barrier_eV": {"r²SCAN": 1.8, "PBEsol": 1.88, "RPBE": 1.69}}}, {"defect": "Sb as an interstitial, or on a site beside an interstitial Ru atom", "not_calculated": "The learned potential put this defect's forms, and any routes that it found, over 1 eV above another's."}], "result": {"in the perfect crystal": {"carried_in_r²SCAN_by": "Sb in place of Ru, with one Ru vacancy", "activation_energy_eV": {"r²SCAN": 4.74, "PBEsol": 5.01, "RPBE": 4.4}}, "along [1-100]": {"carried_in_r²SCAN_by": "Sb in place of Ru, with one Ru vacancy", "activation_energy_eV": {"r²SCAN": 3.9, "PBEsol": 4.17, "RPBE": 3.63}}, "along [11-2-3]": {"carried_in_r²SCAN_by": "Sb in place of Ru, with one Ru vacancy", "activation_energy_eV": {"r²SCAN": 3.55, "PBEsol": 3.76, "RPBE": 3.29}}, "segregation_energy_eV_negative_if_bound": {"r²SCAN": -0.53, "PBEsol": -0.56, "RPBE": -0.5}, "easiest_top_over_the_lowest_state_in_the_perfect_crystal_eV": {"r²SCAN": 3.01, "PBEsol": 3.2, "RPBE": 2.79}, "easiest_direction_less_the_perfect_crystal_eV": {"r²SCAN": -1.19, "PBEsol": -1.25, "RPBE": -1.11}, "agreement": "The methods agree on the sign. In r²SCAN, PBEsol and RPBE the activation energy is lower along the boundary. They span 0.14 eV, or 11% of the largest.", "with_the_segregation_energy_counted": {"about": "That difference plus the segregation energy is the change in the activation energy of the flux of Sb, while it's dilute and in equilibrium with the perfect crystal. A strongly bound one soon fills its sites, and then gains less.", "easiest_direction_less_the_perfect_crystal_eV": {"r²SCAN": -1.73, "PBEsol": -1.81, "RPBE": -1.61}, "agreement": "The methods agree on the sign. In r²SCAN, PBEsol and RPBE that flux has a lower activation energy along the boundary. They span 0.20 eV, or 11% of the largest."}, "log10_rates": {"about": "The common logarithm of (kT/h) exp(−E/kT), per second, with that activation energy as E. The prefactor is assumed, and entropies and correlation are left out, so it may be off by a few powers of ten.", "at_100_C": {"easiest direction": {"r²SCAN": -35.1, "PBEsol": -37.9, "RPBE": -31.5, "spread": 6.4}, "perfect crystal": {"r²SCAN": -51.1, "PBEsol": -54.8, "RPBE": -46.5, "spread": 8.3}}, "at_400_C": {"easiest direction": {"r²SCAN": -13.4, "PBEsol": -15.0, "RPBE": -11.5, "spread": 3.5}, "perfect crystal": {"r²SCAN": -22.3, "PBEsol": -24.4, "RPBE": -19.8, "spread": 4.6}}}}, "structures": {"of": "Sb in place of Ru, with one Ru vacancy, at the boundary, relaxed in r²SCAN", "cell_A": [[9.3673, 5.0477, 0.0], [0.0, 10.0955, 0.0], [0.0, 0.0, 25.3809]], "boundary_at_z_A": 12.69, "symbols": "Ru Ru Ru Ru Ru Ru Ru Ru Ru Ru Ru Ru Ru Ru Ru Ru Ru Ru Ru Ru Ru Ru Ru Ru Ru Ru Ru Ru Ru Ru Ru Ru Ru Ru Ru Ru Ru Ru Ru Ru Ru Ru Ru Ru Ru Ru Ru Ru Ru Ru Ru Ru Ru Ru Ru Ru Ru Ru Ru Ru Ru Ru Ru Ru Ru Ru Ru Ru Ru Ru Ru Ru Ru Ru Ru Ru Ru Ru Ru Ru Ru Ru Ru Ru Ru Ru Ru Ru Ru Ru Ru Ru Ru Ru Ru Ru Ru Ru Ru Ru Ru Ru Ru Ru Ru Ru Ru Ru Ru Ru Ru Ru Ru Ru Ru Ru Ru Ru Ru Ru Ru Ru Ru Ru Ru Ru Ru Ru Ru Ru Ru Ru Ru Ru Ru Ru Ru Ru Ru Ru Ru Ru Ru Ru Ru Ru Ru Ru Ru Ru Ru Ru Ru Ru Ru Ru Ru Ru Ru Ru Ru Ru Ru Ru Ru Ru Ru Ru Ru Ru Ru Ru Ru Ru Sb", "lowest_form_A": [[0.76, 2.33, 0.0], [1.58, 4.86, 0.0], [3.11, 3.06, 1.25], [3.92, 0.54, 1.25], [3.11, 3.06, 24.13], [3.92, 0.54, 24.13], [0.76, 7.38, 0.0], [1.58, 9.9, 0.0], [3.11, 8.11, 1.25], [3.92, 5.59, 1.25], [3.11, 8.11, 24.13], [3.92, 5.59, 24.13], [5.45, 7.38, 0.0], [6.26, 9.9, 0.0], [7.79, 8.11, 1.25], [8.6, 5.59, 1.25], [7.79, 8.11, 24.13], [8.6, 5.59, 24.13], [5.45, 12.43, 0.0], [6.26, 14.95, 0.0], [7.79, 13.16, 1.25], [8.6, 10.64, 1.25], [7.79, 13.16, 24.13], [8.6, 10.64, 24.13], [1.58, 1.25, 2.32], [0.76, 3.77, 2.33], [3.91, 1.97, 3.51], [3.12, 4.5, 3.51], [1.56, 2.69, 4.63], [0.78, 0.17, 4.63], [3.9, 3.43, 5.79], [3.12, 0.91, 5.78], [0.78, 1.63, 6.9], [1.56, 4.14, 6.91], [3.12, 2.36, 8.07], [3.9, 4.88, 8.07], [0.78, 3.09, 9.19], [1.58, 0.54, 9.16], [3.94, 1.25, 10.34], [3.11, 3.82, 10.36], [0.72, 4.58, 11.44], [3.98, 2.7, 12.73], [3.14, 0.15, 12.74], [0.77, 4.5, 13.97], [3.08, 3.79, 15.02], [3.91, 1.27, 15.04], [0.81, 3.07, 16.15], [1.58, 0.56, 16.2], [3.12, 2.35, 17.3], [3.9, 4.87, 17.31], [0.78, 1.62, 18.48], [1.56, 4.14, 18.47], [3.91, 3.43, 19.59], [3.13, 0.91, 19.6], [1.56, 2.69, 20.76], [0.79, 0.17, 20.75], [3.91, 1.97, 21.88], [3.12, 4.5, 21.87], [0.76, 3.77, 23.06], [1.58, 1.25, 23.06], [1.58, 6.3, 2.32], [0.76, 8.82, 2.33], [3.9, 7.02, 3.51], [3.12, 9.54, 3.51], [1.56, 7.74, 4.62], [0.78, 5.22, 4.62], [3.9, 8.48, 5.78], [3.12, 5.95, 5.79], [0.78, 6.67, 6.91], [1.56, 9.2, 6.93], [3.12, 7.4, 8.07], [3.9, 9.93, 8.07], [0.77, 8.12, 9.18], [1.56, 5.59, 9.19], [3.92, 6.32, 10.37], [3.11, 8.83, 10.36], [1.58, 7.03, 11.45], [0.78, 9.51, 11.46], [3.93, 7.73, 12.7], [3.1, 5.22, 12.7], [1.58, 7.03, 13.95], [0.82, 9.56, 13.93], [3.11, 8.83, 15.03], [3.92, 6.3, 15.03], [0.78, 8.13, 16.19], [1.57, 5.59, 16.19], [3.13, 7.4, 17.32], [3.91, 9.93, 17.33], [0.79, 6.67, 18.47], [1.57, 9.19, 18.45], [3.91, 8.47, 19.6], [3.12, 5.94, 19.59], [1.56, 7.74, 20.76], [0.78, 5.22, 20.76], [3.91, 7.02, 21.87], [3.12, 9.54, 21.87], [0.76, 8.82, 23.06], [1.58, 6.3, 23.06], [6.26, 6.3, 2.32], [5.45, 8.82, 2.33], [8.59, 7.02, 3.5], [7.8, 9.54, 3.51], [6.24, 7.74, 4.63], [5.46, 5.22, 4.62], [8.59, 8.48, 5.79], [7.8, 5.96, 5.79], [5.46, 6.67, 6.91], [6.25, 9.19, 6.91], [7.8, 7.41, 8.06], [8.59, 9.93, 8.06], [5.46, 8.12, 9.19], [6.27, 5.6, 9.19], [8.55, 6.31, 10.36], [7.78, 8.86, 10.36], [6.26, 7.03, 11.45], [5.45, 9.54, 11.45], [8.54, 7.77, 12.71], [7.78, 5.23, 12.7], [6.26, 7.04, 13.95], [5.45, 9.54, 13.95], [7.8, 8.84, 15.03], [8.61, 6.31, 15.03], [5.46, 8.12, 16.2], [6.28, 5.6, 16.19], [7.81, 7.4, 17.32], [8.6, 9.91, 17.32], [5.47, 6.66, 18.47], [6.25, 9.19, 18.47], [8.59, 8.47, 19.6], [7.81, 5.95, 19.6], [6.24, 7.74, 20.76], [5.46, 5.21, 20.76], [8.6, 7.02, 21.88], [7.8, 9.54, 21.87], [5.45, 8.82, 23.06], [6.27, 6.3, 23.06], [6.26, 11.34, 2.32], [5.45, 13.87, 2.33], [8.59, 12.07, 3.51], [7.8, 14.59, 3.5], [6.24, 12.79, 4.63], [5.46, 10.27, 4.62], [8.59, 13.53, 5.78], [7.8, 11.01, 5.79], [5.46, 11.72, 6.91], [6.24, 14.24, 6.91], [7.8, 12.44, 8.07], [8.59, 14.98, 8.07], [5.45, 13.18, 9.19], [6.23, 10.65, 9.2], [8.59, 11.38, 10.36], [7.79, 13.89, 10.37], [6.25, 12.08, 11.44], [5.46, 14.61, 11.45], [8.59, 12.81, 12.71], [7.77, 10.3, 12.69], [6.28, 12.09, 13.95], [5.47, 14.61, 13.94], [7.8, 13.88, 15.03], [8.62, 11.35, 15.01], [5.47, 13.18, 16.2], [6.23, 10.64, 16.18], [7.81, 12.43, 17.31], [8.59, 14.97, 17.32], [5.47, 11.71, 18.48], [6.25, 14.23, 18.48], [8.59, 13.52, 19.6], [7.81, 11.0, 19.6], [6.25, 12.79, 20.76], [5.47, 10.26, 20.76], [8.59, 12.07, 21.87], [7.8, 14.59, 21.88], [5.45, 13.87, 23.06], [6.26, 11.34, 23.06], [1.52, 2.01, 11.8]], "top_of_the_easiest_route_A": [[0.76, 2.33, 0.0], [1.58, 4.86, 0.0], [3.11, 3.06, 1.25], [3.92, 0.54, 1.25], [3.11, 3.06, 24.13], [3.92, 0.54, 24.13], [0.76, 7.38, 0.0], [1.58, 9.9, 0.0], [3.11, 8.11, 1.25], [3.92, 5.59, 1.25], [3.11, 8.11, 24.13], [3.92, 5.59, 24.13], [5.45, 7.38, 0.0], [6.26, 9.9, 0.0], [7.79, 8.11, 1.25], [8.6, 5.59, 1.25], [7.79, 8.11, 24.13], [8.6, 5.59, 24.13], [5.45, 12.43, 0.0], [6.26, 14.95, 0.0], [7.79, 13.16, 1.25], [8.6, 10.64, 1.25], [7.79, 13.16, 24.13], [8.6, 10.64, 24.13], [1.58, 1.25, 2.32], [0.76, 3.77, 2.33], [3.9, 1.97, 3.5], [3.11, 4.49, 3.51], [1.55, 2.68, 4.63], [0.77, 0.16, 4.62], [3.89, 3.42, 5.79], [3.11, 0.9, 5.78], [0.76, 1.62, 6.9], [1.54, 4.14, 6.9], [3.1, 2.35, 8.07], [3.88, 4.87, 8.06], [0.74, 3.09, 9.19], [1.56, 0.5, 9.13], [3.93, 1.24, 10.34], [3.11, 3.82, 10.35], [0.72, 4.55, 11.55], [3.94, 2.73, 12.77], [3.14, 0.15, 12.74], [1.31, 3.19, 13.75], [3.22, 3.85, 15.12], [3.92, 1.28, 15.04], [0.8, 3.1, 16.23], [1.59, 0.56, 16.2], [3.14, 2.35, 17.32], [3.94, 4.89, 17.36], [0.8, 1.63, 18.46], [1.58, 4.15, 18.49], [3.92, 3.44, 19.6], [3.14, 0.91, 19.6], [1.57, 2.7, 20.76], [0.8, 0.17, 20.75], [3.92, 1.97, 21.88], [3.13, 4.5, 21.88], [0.77, 3.78, 23.06], [1.58, 1.25, 23.06], [1.58, 6.29, 2.32], [0.76, 8.82, 2.33], [3.9, 7.02, 3.51], [3.11, 9.54, 3.51], [1.55, 7.74, 4.62], [0.77, 5.21, 4.62], [3.89, 8.47, 5.78], [3.1, 5.94, 5.79], [0.76, 6.66, 6.91], [1.54, 9.18, 6.92], [3.1, 7.39, 8.07], [3.88, 9.92, 8.07], [0.76, 8.09, 9.18], [1.53, 5.56, 9.23], [3.89, 6.31, 10.37], [3.08, 8.81, 10.37], [1.56, 7.01, 11.45], [0.74, 9.46, 11.46], [3.93, 7.73, 12.7], [3.08, 5.18, 12.71], [1.56, 7.0, 13.96], [0.83, 9.54, 13.93], [3.1, 8.83, 15.02], [3.93, 6.34, 15.03], [0.79, 8.12, 16.18], [1.56, 5.6, 16.16], [3.14, 7.4, 17.32], [3.93, 9.92, 17.32], [0.81, 6.67, 18.46], [1.58, 9.21, 18.44], [3.92, 8.48, 19.6], [3.14, 5.96, 19.6], [1.57, 7.74, 20.76], [0.79, 5.22, 20.76], [3.92, 7.03, 21.88], [3.13, 9.55, 21.87], [0.77, 8.82, 23.06], [1.58, 6.3, 23.06], [6.26, 6.3, 2.32], [5.44, 8.82, 2.32], [8.58, 7.02, 3.51], [7.8, 9.54, 3.51], [6.23, 7.73, 4.62], [5.45, 5.21, 4.62], [8.57, 8.48, 5.78], [7.79, 5.95, 5.79], [5.44, 6.66, 6.91], [6.23, 9.18, 6.9], [7.78, 7.4, 8.06], [8.56, 9.92, 8.06], [5.44, 8.11, 9.18], [6.24, 5.58, 9.19], [8.51, 6.29, 10.34], [7.75, 8.85, 10.35], [6.21, 7.01, 11.43], [5.43, 9.54, 11.45], [8.43, 7.77, 12.65], [7.76, 5.23, 12.69], [6.28, 7.04, 13.95], [5.45, 9.56, 13.94], [7.85, 8.86, 15.02], [8.66, 6.34, 14.99], [5.51, 8.13, 16.18], [6.3, 5.62, 16.19], [7.84, 7.41, 17.31], [8.61, 9.93, 17.31], [5.49, 6.68, 18.47], [6.27, 9.2, 18.48], [8.6, 8.49, 19.6], [7.82, 5.96, 19.6], [6.26, 7.74, 20.76], [5.48, 5.22, 20.76], [8.6, 7.02, 21.88], [7.81, 9.55, 21.88], [5.45, 8.82, 23.06], [6.27, 6.3, 23.06], [6.26, 11.34, 2.32], [5.44, 13.87, 2.32], [8.58, 12.06, 3.5], [7.79, 14.59, 3.5], [6.24, 12.78, 4.62], [5.45, 10.26, 4.62], [8.57, 13.52, 5.78], [7.79, 11.0, 5.78], [5.44, 11.71, 6.9], [6.23, 14.23, 6.9], [7.79, 12.43, 8.07], [8.57, 14.97, 8.07], [5.43, 13.16, 9.18], [6.22, 10.64, 9.19], [8.57, 11.36, 10.37], [7.76, 13.87, 10.37], [6.22, 12.06, 11.45], [5.42, 14.59, 11.46], [8.59, 12.79, 12.72], [7.73, 10.29, 12.68], [6.27, 12.1, 13.95], [5.48, 14.63, 13.95], [7.82, 13.89, 15.03], [8.64, 11.38, 15.01], [5.48, 13.18, 16.2], [6.24, 10.66, 16.18], [7.83, 12.45, 17.31], [8.61, 14.99, 17.31], [5.48, 11.72, 18.48], [6.27, 14.24, 18.48], [8.61, 13.52, 19.59], [7.82, 11.01, 19.59], [6.26, 12.79, 20.76], [5.48, 10.27, 20.76], [8.6, 12.07, 21.87], [7.81, 14.6, 21.87], [5.45, 13.87, 23.06], [6.27, 11.35, 23.06], [1.52, 1.89, 11.53]]}, "run_times": ["search for forms and paths on the learned potential PET-MAD, 15 runs (95 to 176 atoms): 2 to 2,599 s each on 8 vCPUs (AMD EPYC, Intel Xeon).", "search for forms and paths on the learned potential PET-MAD, 2 runs (175 to 177 atoms): 1,310 to 9,165 s each on 16 vCPUs (AMD EPYC).", "force constants on the learned potential PET-MAD, from which DFT's optimiser starts, 9 runs (175 to 176 atoms): 50 to 237 s each on 8 vCPUs (AMD EPYC, Intel Xeon).", "r²SCAN relaxations of forms, paths and saddles in the DFT code, 10 runs (175 to 176 atoms): 13 to 122 s each on one H100.", "r²SCAN single point, with a search for lower electronic states, in the DFT code, 16 runs (175 to 176 atoms): 62 to 78 s each on one H100.", "PBEsol stresses of the perfect crystal, for its lattice, in the DFT code (2 atoms): 13 s on 16 vCPUs (AMD EPYC).", "PBEsol single point, with a search for lower electronic states, in the DFT code, 6 runs (175 to 176 atoms): 26 to 31 s each on one H100.", "RPBE stresses of the perfect crystal, for its lattice, in the DFT code (2 atoms): 13 s on 16 vCPUs (AMD EPYC).", "RPBE single point, with a search for lower electronic states, in the DFT code, 7 runs (175 to 176 atoms): 27 to 35 s each on one H100.", "r²SCAN single point, with a search for lower electronic states, in the DFT code (176 atoms): 61 s on one H200.", "PBEsol single point, with a search for lower electronic states, in the DFT code (176 atoms): 31 s on one H200.", "r²SCAN relaxations of forms, paths and saddles in the DFT code, 8 runs (95 to 96 atoms): 162 to 848 s each on 8 vCPUs (AMD EPYC 9755).", "r²SCAN single point, with a search for lower electronic states, in the DFT code, 8 runs (95 to 96 atoms): 676 to 1,462 s each on 8 vCPUs (AMD EPYC, AMD EPYC 9755).", "PBEsol single point, with a search for lower electronic states, in the DFT code, 5 runs (95 to 96 atoms): 238 to 662 s each on 8 vCPUs (AMD EPYC, AMD EPYC 9755).", "RPBE single point, with a search for lower electronic states, in the DFT code, 5 runs (95 to 96 atoms): 251 to 647 s each on 8 vCPUs (AMD EPYC, AMD EPYC 9755)."]}